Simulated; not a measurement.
{"material": "I-43d Y₂C₃(100) on Pa-3 PtAs₂(100)", "family": "metals on semiconductors and insulators", "design": {"substrate": "PtAs2", "film": "Y2C3", "fit": 1}, "method": "One abrupt interface between two stoichiometric slabs in vacuum, at 0 K, with the film strained to the substrate. Indices are on the axes of each space group's standard setting. Each crystal was relaxed beforehand in r²SCAN+rVV10 in VASP. The learned potential PET-MAD ranked its faces and endings, and with D3 chose the arrangement, and but for magnetic metals and some other magnets set the film's thinning and inner displacements and each slab's far face, which DFT holds as they are. r²SCAN+rVV10 in our DFT code (PAW, 480 eV, dipole correction) relaxed up to 6 Å on each side of the interface, and the same atoms of each slab alone, for up to three pairs of endings. The values are those of the pair with the highest work of separation less the cost of its two cuts, which is the potential's less what the bare slabs gain in DFT. Band edges are those of the unstrained bulk crystals in HSE06, plus any spin–orbit shift, lined up by the atoms' potentials in each slab's middle, and followed to the interface along any field there. The spin–orbit shifts of PtAs₂ are from r²SCAN in VASP.", "check_against_measurements": {"summary": "The barriers were compared with published measurements on 249 pairs, whatever face was measured and with a pair's two barriers related by its measured gap, and were 0.45 eV off for electrons and 0.53 for holes (root mean square), with the largest misses on wide gaps. Their differences between two substrates under one metal beat predicting none, though for electrons only narrowly without the gaps of over 5 eV, but those between two metals on one substrate didn't: they were 0.44 eV off against 0.38, though 70% of those measured at 0.2 eV or more had the right sign. The works were compared with those of 62 pairs, mostly from liquid drops on ceramics or glass and then raised by 28% (the median by which the solid metals' calculated surface energies exceed their liquids' measured surface tensions), and were 0.76 J/m² too high on average, most of all on nitrides, SiC and diamond, and their differences were worse than predicting none (1.04 against 0.54 J/m²). The dipole is unchecked. Where two metals' barriers were calculated to differ by 0.65 eV or more, the measured difference was typically a third of that, so a ranking of metals is the calculation's, and may not hold in real contacts. The 25 electron barriers that were calculated at 0.6 eV or less, with 1.5 eV or more for holes, were 0.5 eV too low on average. About a fifth of the library was added after this comparison: most of its magnets, ordered alloys and semimetals, every crystal of over 24 atoms, and those with Pr, Nd or a noble gas. Eleven electron barriers with those metals, seven of them Cr's, were then 0.77 eV off, or 0.43 without Cr on BN, which was 2.2 eV too low. Three more were stopped unfinished.", "properties": {"electron barrier": {"bar": "missed, with an error in a change of substrate of 0.63 eV, against a bar of 0.40 and 1.31 for predicting no change", "least_change_taken_as_resolved": "0.65 eV"}, "hole barrier": {"bar": "missed, with an error in a change of substrate of 0.80 eV, against a bar of 0.40 and 1.71 for predicting no change", "least_change_taken_as_resolved": "0.8 eV"}}, "failed": {"a barrier's change between two metals on one substrate": "an error of 0.44 eV, against a bar of 0.40 and 0.38 for predicting no change", "work of separation": "an error in a change of 1.04 J/m², against a bar of 0.45 and 0.54 for predicting no change"}}, "known_limit": "Against measurements of liquid metals on crystals with a gap, this method's works of separation did worse than predicting no change. They are those of ideal, clean faces, and can be many times the measured ones, above all on diamond, SiC and nitrides.", "warnings": ["Nothing tests how far the two crystals would react in time, or whether this interface could be grown. Other faces, endings or oxygen contents can give very different values."], "caution": "Some of these results are doubtful; see the notes after them.", "substrate": {"formula": "PtAs2", "space_group": "Pa-3", "lattice_lengths_A": [5.996, 5.996, 5.996], "face": "(100)", "cells_in_the_ending": 1, "outer_planes_before_relaxing": "As₂, Pt₂ at 0.7 Å, As₂ at 1.4 Å, As₂ at 3.0 Å", "on_the_relaxed_bare_face": "each element's outermost atom lies at a depth of 0.0 Å for As and 0.8 Å for Pt", "hse06_gap_eV": 0.64, "r2scan_rvv10_gap_without_spin_orbit_coupling_eV": 0.44, "spin_orbit_coupling_included": true, "bare_ionisation_energy_eV": 5.54, "bare_electron_affinity_eV": 4.9}, "film": {"formula": "Y2C3", "space_group": "I-43d", "lattice_lengths_A": [8.221, 8.221, 8.221], "face": "(100)", "cells_in_the_ending": 1, "outer_planes_before_relaxing": "Y₂C, Y₂C at 1.3 Å, C₄ at 1.7 Å, Y₂C at 2.1 Å", "on_the_relaxed_bare_face": "each element's outermost atom lies at a depth of 0.0 Å for Y and 0.5 Å for C", "note": "The lattice lengths are the unstrained crystal's, and the bare levels the strained film's.", "bare_work_function_eV": 2.91}, "fit": "1 cell of Y₂C₃(100) on 2 of PtAs₂(100), with [001] along [011], in 71.9 Å² and 156 atoms; the film is strained by +3.1% and +3.1% in the plane and −1.2% along its normal", "values": {"electron_barrier_eV": 0.34, "hole_barrier_eV": 0.3, "work_of_separation_J_per_m2": 2.36, "shortest_distance_across_A": 2.76, "interface_dipole_eV": -2.33}, "standard_errors": {}, "definitions": {"electron_barrier_eV": "The substrate's conduction edge less the Fermi level.", "hole_barrier_eV": "The Fermi level less the substrate's valence edge.", "work_of_separation_J_per_m2": "The energy to part the interface into two relaxed slabs, with the film still strained.", "shortest_distance_across_A": "The shortest distance between an atom of the substrate and one of the film.", "interface_dipole_eV": "How far joining raises the film's levels against the substrate's, from where a common vacuum level puts them."}, "search": ["the learned potential PET-MAD, with D3's dispersion, relaxed 96 placings of 3 pairs of endings, and has a work of separation of 2.52 J/m² for this one", "PtAs₂ ends, before relaxing and in one cell of its face, in As₂, Pt₂ at 0.7 Å, As₂ at 1.4 Å, As₂ at 3.0 Å", "Y₂C₃ ends, before relaxing and in one cell of its face, in Y₂C, Y₂C at 1.3 Å, C₄ at 1.7 Å, Y₂C at 2.1 Å"], "other_endings": ["in the same DFT with Y₂C₃ ending in C₂, Y₂C at 0.4 Å, Y₂C at 1.7 Å, C₄ at 2.1 Å, which ranks 0.53 J/m² behind: electron barrier 0.31 eV, hole barrier 0.33 eV, dipole −2.39 eV and work of separation 1.84 J/m², with a bare work function of 2.82 eV for Y₂C₃ and C–Pt nearest across (its joined cell's furthest atom, of C, moved 1.25 Å; less sure, for states deep in a bare slab's gap, a rearranged joined cell and a slab that may have changed form)", "in the same DFT with Y₂C₃ ending in C₄, Y₂C at 0.4 Å, Y₂C at 1.7 Å, C₄ at 2.1 Å, which ranks 1.04 J/m² behind: electron barrier 0.23 eV, hole barrier 0.41 eV, dipole −2.05 eV and work of separation 1.34 J/m², with a bare work function of 3.09 eV for Y₂C₃ and C–Pt nearest across (its joined cell's furthest atom, of C, moved 1.38 Å; less sure, for states deep in a bare slab's gap, a rearranged joined cell and a slab that may have changed form)"], "bonding": "shortest distance across 2.76 Å (C–As, the film's atom first); contacts within 1.17 times their covalent radii and 0.7 Å of both atoms' shortest: Y–Pt 7.0 per nm² at 2.84–3.34 Å, Y–As 18.1 per nm² at 2.85–3.49 Å", "structure": {"cell_A": [[5.996, 5.996, 0.0], [-5.996, 5.996, 0.0], [0.0, 0.0, 50.4]], "symbols": "As As Pt Pt As As As As Pt Pt As As As As Pt Pt As As As As Pt Pt As As As As Pt Pt As As As As Pt Pt As As As As Pt Pt As As As As Pt Pt As As As As Pt Pt As As As As Pt Pt As As As As Pt Pt As As As As Pt Pt As As As As Pt Pt As As As As Pt Pt As As As As Pt Pt As As As As Pt Pt As As C C C C C Y Y Y Y C C C C C C Y Y Y Y C C C C C C Y Y Y Y C C C C C C Y Y Y Y C C C C C C Y Y Y Y C C C C C C Y Y Y Y C", "substrate_atoms": 96, "positions_from_the_learned_potential_A": [[3.76, 3.82, 7.47], [-0.77, 6.82, 7.47], [-0.06, 3.02, 8.25], [-2.94, 6.02, 8.25], [2.29, 2.33, 8.71], [0.7, 5.33, 8.7], [3.7, 5.29, 10.46], [-0.71, 8.29, 10.46], [0.01, 11.99, 11.11], [2.99, 2.99, 11.11], [-3.71, 6.7, 11.8], [0.71, 3.7, 11.8], [3.7, 3.7, 13.41], [-0.7, 6.69, 13.41], [-0.0, 3.0, 14.11], [-3.0, 6.0, 14.11], [2.3, 2.3, 14.8], [0.7, 5.3, 14.8], [3.7, 5.3, 16.41], [-0.7, 8.3, 16.41], [0.0, 0.0, 17.1], [3.0, 3.0, 17.1], [-3.7, 6.69, 17.8], [0.7, 3.7, 17.8], [3.7, 3.7, 19.41], [-0.7, 6.69, 19.41], [-0.0, 3.0, 20.1], [-3.0, 6.0, 20.1], [2.3, 2.3, 20.8], [0.7, 5.3, 20.8], [3.7, 5.3, 22.4], [-0.7, 8.3, 22.4], [0.0, 0.0, 23.1], [3.0, 3.0, 23.1], [-3.7, 6.69, 23.8], [0.7, 3.7, 23.8], [3.7, 3.71, 25.42], [-0.68, 6.7, 25.4], [0.01, 3.01, 26.1], [-2.99, 6.0, 26.05], [2.31, 2.32, 26.79], [0.72, 5.31, 26.78], [3.65, 5.35, 28.6], [-0.71, 8.33, 28.52], [5.97, 6.02, 29.04], [2.97, 3.06, 29.15], [-3.78, 6.77, 29.65], [0.73, 3.83, 30.01], [-2.23, 3.82, 7.47], [-0.77, 0.82, 7.47], [-0.06, 9.02, 8.25], [3.06, 6.02, 8.25], [2.29, 8.33, 8.71], [-5.29, 5.33, 8.7], [-2.3, 5.29, 10.46], [-0.71, 2.29, 10.46], [0.01, 5.99, 11.11], [2.99, 8.99, 11.11], [2.29, 6.7, 11.8], [0.71, 9.7, 11.8], [-2.3, 3.7, 13.41], [5.3, 6.69, 13.41], [-0.0, 8.99, 14.11], [3.0, 6.0, 14.11], [2.3, 8.3, 14.8], [0.7, 11.29, 14.8], [-2.3, 5.3, 16.41], [-0.7, 2.3, 16.41], [-0.0, 6.0, 17.1], [3.0, 8.99, 17.1], [2.3, 6.69, 17.8], [0.7, 9.69, 17.8], [-2.3, 3.7, 19.41], [5.3, 6.69, 19.41], [-0.0, 8.99, 20.1], [3.0, 6.0, 20.1], [2.3, 8.3, 20.8], [0.7, 11.29, 20.8], [-2.3, 5.3, 22.4], [-0.7, 2.3, 22.4], [-0.0, 6.0, 23.1], [3.0, 8.99, 23.1], [2.3, 6.69, 23.8], [0.7, 9.69, 23.8], [-2.31, 3.68, 25.39], [-0.7, 0.7, 25.41], [-0.01, 8.99, 26.1], [3.0, 6.0, 26.13], [2.29, 8.29, 26.78], [0.69, 11.28, 26.75], [-2.26, 5.33, 28.31], [-0.67, 2.37, 28.43], [0.0, 6.04, 29.09], [-2.97, 3.05, 29.06], [2.18, 6.86, 29.94], [0.79, 9.76, 29.8], [1.38, 3.24, 42.56], [0.92, 9.91, 42.52], [2.02, 2.22, 42.93], [0.42, 11.02, 42.87], [-2.14, 3.98, 41.79], [-0.28, 1.32, 42.28], [-3.32, 5.9, 42.43], [0.27, 4.93, 41.12], [1.98, 8.09, 41.19], [-1.58, 3.09, 41.05], [3.85, 6.06, 40.81], [-1.56, 6.84, 40.63], [2.66, 5.61, 41.0], [-0.4, 7.38, 40.93], [-4.93, 6.7, 40.49], [-0.14, 10.49, 40.29], [2.59, 2.64, 40.33], [-2.6, 4.97, 39.15], [-0.81, 1.92, 39.12], [-4.68, 6.52, 39.16], [1.5, 9.22, 38.96], [0.97, 3.8, 38.89], [2.39, 8.2, 38.78], [-0.2, 4.5, 38.76], [-1.65, 9.63, 38.42], [-0.24, 7.44, 38.37], [2.7, 5.67, 38.38], [0.41, 11.01, 37.12], [-3.93, 7.91, 37.13], [-1.74, 9.45, 37.11], [-2.02, 6.16, 36.65], [4.48, 6.78, 36.67], [-3.1, 5.38, 36.76], [-0.42, 1.55, 36.77], [1.21, 6.45, 36.38], [-0.27, 4.43, 36.37], [2.68, 8.49, 36.35], [3.3, 5.05, 35.2], [-0.82, 7.93, 35.19], [1.35, 6.59, 35.01], [1.62, 3.19, 34.57], [0.98, 9.75, 34.5], [-3.66, 8.06, 34.67], [0.19, 10.8, 34.72], [-1.64, 3.6, 34.33], [-0.33, 1.37, 34.34], [-3.25, 5.63, 34.3], [0.47, 4.81, 33.2], [2.0, 7.95, 33.11], [-1.68, 3.39, 33.0], [3.85, 6.11, 32.95], [-1.11, 6.81, 32.78], [3.21, 5.02, 32.62], [-0.77, 8.05, 32.59], [-5.06, 6.72, 32.42], [-0.29, 10.46, 32.32], [-3.23, 8.56, 32.22], [-2.08, 5.03, 31.13], [-1.14, 1.68, 31.18], [-4.06, 6.06, 31.89]], "relaxed_positions_A": [[3.76, 3.82, 7.47], [-0.77, 6.82, 7.47], [-0.06, 3.02, 8.25], [-2.94, 6.02, 8.25], [2.29, 2.33, 8.71], [0.7, 5.33, 8.7], [3.7, 5.29, 10.46], [-0.71, 8.29, 10.46], [0.01, 11.99, 11.11], [2.99, 2.99, 11.11], [-3.71, 6.7, 11.8], [0.71, 3.7, 11.8], [3.7, 3.7, 13.41], [-0.7, 6.69, 13.41], [0.0, 3.0, 14.11], [-3.0, 6.0, 14.11], [2.3, 2.3, 14.8], [0.7, 5.3, 14.8], [3.7, 5.3, 16.41], [-0.7, 8.3, 16.41], [0.0, 0.0, 17.1], [3.0, 3.0, 17.1], [-3.7, 6.69, 17.8], [0.7, 3.7, 17.8], [3.7, 3.7, 19.41], [-0.7, 6.69, 19.41], [0.0, 3.0, 20.1], [-3.0, 6.0, 20.1], [2.3, 2.3, 20.8], [0.7, 5.3, 20.8], [3.7, 5.3, 22.4], [-0.7, 8.3, 22.4], [0.0, 0.0, 23.1], [3.0, 3.0, 23.1], [-3.7, 6.69, 23.8], [0.7, 3.7, 23.8], [3.69, 3.74, 25.42], [-0.67, 6.7, 25.4], [0.01, 3.03, 26.1], [-2.99, 6.01, 26.04], [2.31, 2.32, 26.77], [0.71, 5.32, 26.81], [3.64, 5.42, 28.6], [-0.71, 8.37, 28.48], [5.98, 6.06, 29.04], [2.98, 3.11, 29.09], [-3.77, 6.87, 29.61], [0.7, 3.84, 30.04], [-2.23, 3.82, 7.47], [-0.77, 0.82, 7.47], [-0.06, 9.02, 8.25], [3.06, 6.02, 8.25], [2.29, 8.33, 8.71], [-5.29, 5.33, 8.7], [-2.3, 5.29, 10.46], [-0.71, 2.29, 10.46], [0.01, 5.99, 11.11], [2.99, 8.99, 11.11], [2.29, 6.7, 11.8], [0.71, 9.7, 11.8], [-2.3, 3.7, 13.41], [5.3, 6.69, 13.41], [0.0, 8.99, 14.11], [3.0, 6.0, 14.11], [2.3, 8.3, 14.8], [0.7, 11.29, 14.8], [-2.3, 5.3, 16.41], [-0.7, 2.3, 16.41], [0.0, 6.0, 17.1], [3.0, 8.99, 17.1], [2.3, 6.69, 17.8], [0.7, 9.69, 17.8], [-2.3, 3.7, 19.41], [5.3, 6.69, 19.41], [0.0, 8.99, 20.1], [3.0, 6.0, 20.1], [2.3, 8.3, 20.8], [0.7, 11.29, 20.8], [-2.3, 5.3, 22.4], [-0.7, 2.3, 22.4], [0.0, 6.0, 23.1], [3.0, 8.99, 23.1], [2.3, 6.69, 23.8], [0.7, 9.69, 23.8], [-2.31, 3.69, 25.39], [-0.7, 0.71, 25.41], [-0.01, 9.0, 26.08], [2.99, 6.03, 26.12], [2.28, 8.31, 26.77], [0.7, 11.29, 26.75], [-2.28, 5.38, 28.33], [-0.67, 2.42, 28.46], [-0.04, 6.07, 29.13], [-3.0, 3.07, 29.07], [2.15, 6.92, 29.97], [0.74, 9.81, 29.79], [1.22, 3.01, 42.62], [0.77, 9.68, 42.58], [1.86, 1.99, 43.0], [0.27, 10.78, 42.94], [-2.3, 3.75, 41.85], [-0.44, 1.08, 42.35], [-3.47, 5.67, 42.5], [0.12, 4.69, 41.19], [1.83, 7.86, 41.25], [-1.73, 2.85, 41.11], [3.7, 5.82, 40.87], [-1.71, 6.6, 40.69], [2.51, 5.37, 41.07], [-0.56, 7.14, 41.0], [-5.09, 6.46, 40.55], [-0.29, 10.26, 40.35], [2.43, 2.41, 40.4], [-2.75, 4.74, 39.21], [-0.97, 1.69, 39.19], [-4.84, 6.29, 39.23], [1.34, 8.99, 39.03], [0.82, 3.56, 38.96], [2.24, 7.97, 38.85], [-0.36, 4.26, 38.83], [-1.81, 9.39, 38.49], [-0.4, 7.21, 38.43], [2.54, 5.44, 38.45], [0.26, 10.78, 37.18], [-4.08, 7.67, 37.2], [-1.89, 9.21, 37.18], [-2.17, 5.93, 36.72], [4.33, 6.54, 36.74], [-3.26, 5.14, 36.83], [-0.57, 1.31, 36.83], [1.01, 6.32, 36.43], [-0.39, 4.23, 36.42], [2.54, 8.3, 36.43], [3.11, 4.8, 35.22], [-0.94, 7.73, 35.23], [1.12, 6.28, 35.06], [1.41, 2.97, 34.72], [0.82, 9.54, 34.63], [-3.85, 7.85, 34.75], [-0.05, 10.54, 34.78], [-1.83, 3.32, 34.35], [-0.54, 1.14, 34.42], [-3.38, 5.41, 34.39], [0.26, 4.66, 33.23], [1.97, 7.81, 33.14], [-1.91, 3.29, 33.01], [3.66, 5.91, 32.91], [-1.37, 6.58, 32.85], [3.09, 4.75, 32.67], [-0.94, 7.8, 32.67], [-5.27, 6.49, 32.52], [-0.45, 10.19, 32.36], [-3.4, 8.31, 32.31], [-2.27, 4.95, 31.14], [-1.24, 1.51, 31.16], [-4.31, 5.76, 32.08]], "largest_force_eV_per_A": 0.045}, "notes_on_the_results": {"warnings": ["Alone, the slab of PtAs₂ has states deep in its gap, as a face that isn't fully reconstructed does. Its bare levels, the dipole and the work may therefore be far from a real surface's, and so may the line-up where the crystals hardly bond.", "The joined cell has rearranged, moving an atom of C in Y₂C₃ by 1.3 Å, and another search could end elsewhere.", "The comparison with measurements had no search of the whole zone, and took every spin–orbit shift from r²SCAN, so it doesn't test how the edges of PtAs₂ are found here."]}, "run_times": ["structure search with the learned potential PET-MAD and D3 (156 atoms): 557 s on 16 vCPUs (AMD EPYC).", "r²SCAN+rVV10 potentials and edges of a bulk crystal in our DFT code (12 atoms): 6 s on 16 vCPUs (AMD EPYC).", "HSE06 band edges of a bulk crystal in our DFT code (12 atoms): 10 s on 16 vCPUs (AMD EPYC).", "r²SCAN+rVV10 relaxation of a slab in our DFT code, 8 runs (60 to 156 atoms): 57 to 1,959 s each on 16 vCPUs (AMD EPYC, Intel Xeon).", "r²SCAN+rVV10 single point of a slab in our DFT code, 7 runs (60 to 156 atoms): 36 to 798 s each on 16 vCPUs (Intel Xeon).", "HSE06 band edges of PtAs₂, at listed points and over the zone, in our DFT code (12 atoms): 17 s on 16 vCPUs (AMD EPYC)."]}